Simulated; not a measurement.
{"formula": "Sc3Ag4Ge4", "space_group": "Immm", "property": "plasma frequency and Fermi velocity", "method": {"name": "r²SCAN", "program": "The DFT code and BoltzTraP2 26.3.1", "known_error": "In our tests on 28 metals, its plasma frequencies missed the measured ones by 13% in the median and were mostly too high, most of all in the magnets Fe and FeSn, at 1.7 and 2.6 times the measured."}, "notes": ["BoltzTraP2 interpolated the bands from 3306 irreducible k-points. The sums over the Fermi surface are at 300 K, without spin–orbit coupling. The plasma frequency is Drude's, unscreened. All electrons are taken to have one mean free path λ, which isn't calculated. Correlations that make electrons heavier are left out."], "structure": {"cell": {"a": 4.158, "b": 7.061, "c": 13.893}, "sites": [["Sc", "2a", 0, 0, 0], ["Sc", "4j", 0.5, 0, 0.3772], ["Ag", "8l", 0, 0.2993, 0.3289], ["Ge", "4h", 0, 0.1815, 0.5], ["Ge", "4i", 0, 0, 0.2163]], "relaxed_in": "r²SCAN", "starting_structure": "a guess, made by putting other elements into another crystal's structure, and relaxing or resizing it with learned potentials"}, "values": {"plasma_frequency_eV": 2.86, "rms_fermi_velocity_1e5_m_per_s": 4.6, "resistivity_times_mean_free_path_1e-16_ohm_m2": 30.9, "lowest_plasma_frequency_eV": 1.99, "highest_plasma_frequency_eV": 3.54, "resistivity_times_mean_free_path_along_best_axis_1e-16_ohm_m2": 22.5, "resistivity_times_mean_free_path_along_worst_axis_1e-16_ohm_m2": 62.4}, "ground_state": {"method": "r²SCAN", "program": "dft", "energy_above_hull_meV_per_atom": 93, "magnetic_order": "none"}, "notes_on_the_results": {"notes": ["The plasma frequency is 3.54 eV along a, 2.83 along b and 1.99 along c, with a root mean square of 2.86. On their own k-mesh, these sums have 0.27 states per eV and atom at the Fermi level.", "The resistivity times λ is 22.5 × 10⁻¹⁶ Ω m² along a, 27.2 along b and 62.4 along c, with a harmonic mean of 30.9."]}, "run_times": {"this_property": ["r²SCAN single point with band energies, 10 runs (11 atoms, 240 k-points): from 10 s (bands at 171 k-points) to 47 s (bands at 1,653 k-points) on 16 vCPUs, summing to 4.5 min.", "BoltzTraP2, band interpolation and Boltzmann transport, 4 runs (11 atoms, 4 bands): from 3 s (77 irreducible k-points) to 8 s (1,173 irreducible k-points) on 4 vCPUs (AMD EPYC), summing to 17 s.", "BoltzTraP2, band interpolation and Boltzmann transport (11 atoms, 4 bands, 3,306 irreducible k-points): 28 s on 32 vCPUs (AMD EPYC).", "Together these used 89 vCPU-minutes."]}}